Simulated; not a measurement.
{"material": "P2₁/c CaTiSiO₅(100) on Cmcm BaPdS₂(010)", "family": "junctions of semiconductors and insulators", "design": {"substrate": "BaPdS2", "film": "CaTiSiO5", "fit": 1}, "method": "One abrupt interface between two stoichiometric slabs in vacuum, at 0 K, with the film strained to the substrate. Indices are on the axes of each space group's standard setting. Each crystal was relaxed beforehand in r²SCAN+rVV10 in VASP. The learned potential PET-MAD ranked its faces and endings, and with D3 chose the arrangement, and but for magnetic metals and some other magnets set the film's thinning and inner displacements and each slab's far face, which DFT holds as they are. r²SCAN+rVV10 in our DFT code (PAW, 480 eV, dipole correction) relaxed up to 6 Å on each side of the interface, and the same atoms of each slab alone, for up to three pairs of endings. The values are those of the pair with the highest work of separation less the cost of its two cuts, which is the potential's less what the bare slabs gain in DFT. Band edges are those of the unstrained bulk crystals in HSE06, plus any spin–orbit shift from r²SCAN in VASP, lined up by the atoms' potentials in each slab's middle, and followed to the interface along any field there.", "check_against_measurements": {"summary": "The valence offsets were compared with published measurements on 103 pairs, whatever face was measured, and the conduction offsets on 40, many of them derived from measured gaps. They were 0.91 and 0.93 eV off (root mean square). Half of the valence offsets were within 0.38 eV, but 19 missed by over 1 eV, and the worst by 3.9 eV. Sorted afterwards, those with a face that is said to be made neutral by a partly filled plane, or with a warning of a field, did no better than predicting no change, and those with a gap of over 6 eV were about 1.2 eV off. The work and the dipole are unchecked. About a fifth of the library was added after this comparison: most of its magnets, ordered alloys and semimetals, every crystal of over 24 atoms, and those with Pr, Nd or a noble gas.", "properties": {"valence offset": {"bar": "missed, with a mean error in a change of 0.92 eV, against a bar of 0.35 and 1.76 for predicting no change", "least_change_taken_as_resolved": "0.95 eV"}, "conduction offset": {"bar": "missed, with a mean error in a change of 0.70 eV, against a bar of 0.35 and 1.42 for predicting no change", "least_change_taken_as_resolved": "0.95 eV"}}}, "warnings": ["Only those faces of CaTiSiO₅ that have small cells were tried, so it may have one of lower energy.", "Nothing tests how far the two crystals would react in time, or whether this interface could be grown. Other faces, endings or oxygen contents can give very different values."], "caution": "Some of these results are doubtful; see the notes after them.", "substrate": {"formula": "BaPdS2", "space_group": "Cmcm", "lattice_lengths_A": [6.777, 10.667, 5.605], "face": "(010)", "cells_in_the_ending": 1, "outer_planes_before_relaxing": "Ba, S₂ at 0.6 Å, Pd₂ at 1.6 Å, S₂ at 2.6 Å", "on_the_relaxed_bare_face": "each element's outermost atom lies at a depth of 0.0 Å for Ba, 0.4 Å for S and 1.4 Å for Pd", "hse06_gap_eV": 1.2, "r2scan_rvv10_gap_without_spin_orbit_coupling_eV": 0.33, "spin_orbit_coupling_included": true, "bare_ionisation_energy_eV": 4.15, "bare_electron_affinity_eV": 2.95}, "film": {"formula": "CaTiSiO5", "space_group": "P2_1/c", "lattice_lengths_A": [6.542, 8.702, 7.012], "face": "(100)", "cells_in_the_ending": 1, "outer_planes_before_relaxing": "O₂, O₂ at 0.5 Å, Ca₂Ti₂Si₂O₂ at 1.1 Å, O₂ at 1.7 Å", "on_the_relaxed_bare_face": "each element's outermost atom lies at a depth of 0.0 Å for O, 0.7 Å for Ca, 1.0 Å for Si and 1.1 Å for Ti", "note": "The lattice lengths are the unstrained crystal's, and the bare levels the strained film's.", "hse06_gap_eV": 4.74, "r2scan_rvv10_gap_without_spin_orbit_coupling_eV": 3.5, "spin_orbit_coupling_included": false, "bare_ionisation_energy_eV": 8.13, "bare_electron_affinity_eV": 3.39}, "fit": "2 cells of CaTiSiO₅(100) on 3 of BaPdS₂(010), with [001] along [100], in 114.0 Å² and 376 atoms; the film is strained by −3.4% and −3.4% in the plane and +1.6% along its normal", "values": {"valence_offset_eV": -3.31, "conduction_offset_eV": 0.22, "work_of_separation_J_per_m2": 0.53, "shortest_distance_across_A": 2.72, "interface_dipole_eV": 0.66, "alignment": "straddling (type I), with the lower conduction edge in BaPdS₂ and the higher valence edge in BaPdS₂"}, "standard_errors": {"valence_offset_eV": 0.01, "conduction_offset_eV": 0.01, "interface_dipole_eV": 0.01}, "definitions": {"valence_offset_eV": "The film's valence edge less the substrate's.", "conduction_offset_eV": "The film's conduction edge less the substrate's.", "work_of_separation_J_per_m2": "The energy to part the interface into two relaxed slabs, with the film still strained.", "shortest_distance_across_A": "The shortest distance between an atom of the substrate and one of the film.", "interface_dipole_eV": "How far joining raises the film's levels against the substrate's, from where a common vacuum level puts them.", "standard_errors": "Rough allowances for tied endings, a field in a slab, charge in r²SCAN's bands or a semimetal's gap on the k-mesh. They aren't statistical, and leave out the method's own error."}, "search": ["the learned potential PET-MAD, with D3's dispersion, relaxed 32 placings of 2 pairs of endings, and has a work of separation of 0.63 J/m² for this one", "BaPdS₂ ends, before relaxing and in one cell of its face, in Ba, S₂ at 0.6 Å, Pd₂ at 1.6 Å, S₂ at 2.6 Å", "CaTiSiO₅ ends, before relaxing and in one cell of its face, in O₂, O₂ at 0.5 Å, Ca₂Ti₂Si₂O₂ at 1.1 Å, O₂ at 1.7 Å"], "other_endings": ["in the same DFT with CaTiSiO₅ ending in another arrangement of the same planes, which ranks 0.00 J/m² behind: valence offset −3.29 eV, conduction offset +0.25 eV, dipole +0.69 eV and work of separation 0.53 J/m², with a bare ionisation energy of 8.12 eV for CaTiSiO₅ and O–Ba nearest across (its joined cell's furthest atom, of Ca, moved 1.40 Å; less sure, for a rearranged joined cell)", "another pair of endings ties with the first, in this ranking or in the potential's alone, so its values could have come first"], "bonding": "shortest distance across 2.72 Å (O–Ba, the film's atom first); contacts within 1.17 times their covalent radii and 0.7 Å of both atoms' shortest: O–Ba 4.4 per nm² at 2.72–2.95 Å, Ca–S 1.8 per nm² at 2.83–2.90 Å, Si–Ba 0.9 per nm² at 3.38 Å, Ca–Ba 0.9 per nm² at 3.40 Å", "structure": {"cell_A": [[0.0, 6.777, 0.0], [-16.814, 0.0, 0.0], [0.0, 0.0, 64.0]], "symbols": "Ba S S Pd Pd S S Ba Ba S S Pd Pd S S Ba Ba S S Pd Pd S S Ba Ba S S Pd Pd S S Ba Ba S S Pd Pd S S Ba Ba S S Pd Pd S S Ba Ba S S Pd Pd S S Ba Ba S S Pd Pd S S Ba Ba S S Pd Pd S S Ba Ba S S Pd Pd S S Ba Ba S S Pd Pd S S Ba Ba S S Pd Pd S S Ba Ba S S Pd Pd S S Ba Ba S S Pd Pd S S Ba Ba S S Pd Pd S S Ba O O O O O O Ca Ca Ti Ti Si Si O O O O O O O O Si Si Ti Ti Ca Ca O O O O O O O O O O O O Ca Ca Ti Ti Si Si O O O O O O O O Si Si Ca Ca Ti Ti O O O O O O O O O O O O Ca Ca Ti Ti Si Si O O O O O O O O Si Si Ca Ca Ti Ti O O O O O O O O O O O O Ca Ca Ti Ti Si Si O O O O O O O O Si Si Ca Ca Ti Ti O O O O O O O O O O O O Ca Ca Ti Ti Si Si O O O O O O O O Si Si Ti Ti Ca Ca O O O O O O O O O O O O Ca Ca Ti Ti Si Si O O O O O O O O Si Si Ca Ca Ti Ti O O O O O O O O O O O O Ca Ca Ti Ti Si Si O O O O O O O O Si Si Ca Ca Ti Ti O O O O O O O O O O O O Ca Ca Ti Ti Si Si O O O O O O O O Si Si Ca Ca Ti Ti O O O O O O", "substrate_atoms": 120, "positions_from_the_learned_potential_A": [[-9.81, 3.39, 7.08], [-7.01, 1.62, 7.42], [-7.01, 5.17, 7.42], [-8.4, 0.01, 8.47], [-11.21, 0.01, 8.47], [-9.81, 5.17, 9.54], [-9.81, 1.62, 9.54], [-7.0, 3.39, 10.11], [-9.81, 0.0, 12.24], [-7.01, 5.0, 12.82], [-7.01, 1.78, 12.82], [-8.41, 3.39, 13.84], [-11.21, 3.39, 13.84], [-9.81, 1.78, 14.87], [-9.81, 5.0, 14.87], [-7.01, 0.0, 15.45], [-9.81, 3.39, 17.57], [-7.01, 1.61, 18.15], [-7.01, 5.17, 18.15], [-8.41, 0.0, 19.18], [-11.21, 0.0, 19.18], [-9.81, 5.17, 20.21], [-9.81, 1.61, 20.21], [-7.01, 3.39, 20.78], [-9.81, 0.0, 22.91], [-7.01, 5.0, 23.48], [-7.01, 1.78, 23.48], [-8.41, 3.39, 24.51], [-11.21, 3.39, 24.51], [-9.81, 1.78, 25.54], [-9.81, 5.0, 25.54], [-7.01, 0.0, 26.12], [-9.81, 3.4, 28.34], [-7.03, 1.63, 28.8], [-7.05, 5.18, 28.84], [-8.39, 0.03, 29.96], [-11.19, 6.76, 29.96], [-9.75, 5.21, 31.05], [-9.82, 1.61, 31.01], [-6.93, 3.39, 31.39], [-4.21, 3.39, 7.08], [-1.4, 1.62, 7.42], [-1.4, 5.17, 7.42], [-2.8, 0.01, 8.47], [-5.61, 0.01, 8.47], [-4.2, 5.17, 9.54], [-4.2, 1.62, 9.54], [-1.4, 3.39, 10.11], [-4.2, 0.0, 12.24], [-1.4, 5.0, 12.82], [-1.4, 1.78, 12.82], [-2.8, 3.39, 13.84], [-5.6, 3.39, 13.84], [-4.2, 1.78, 14.87], [-4.2, 5.0, 14.87], [-1.4, 0.0, 15.45], [-4.2, 3.39, 17.57], [-1.4, 1.61, 18.15], [-1.4, 5.17, 18.15], [-2.8, 0.0, 19.18], [-5.6, 0.0, 19.18], [-4.2, 5.17, 20.21], [-4.2, 1.61, 20.21], [-1.4, 3.39, 20.78], [-4.2, 0.0, 22.91], [-1.4, 5.0, 23.48], [-1.4, 1.78, 23.48], [-2.8, 3.39, 24.51], [-5.6, 3.39, 24.51], [-4.2, 1.78, 25.54], [-4.2, 5.0, 25.54], [-1.4, 0.0, 26.12], [-4.28, 3.42, 28.21], [-1.38, 1.65, 28.69], [-1.36, 5.14, 28.72], [-2.78, 0.0, 29.71], [-5.6, 0.02, 29.82], [-4.15, 5.21, 30.83], [-4.13, 1.61, 30.74], [-1.45, 3.39, 31.22], [-15.42, 3.39, 7.08], [-12.61, 1.62, 7.42], [-12.61, 5.17, 7.42], [-14.01, 0.01, 8.47], [-0.0, 0.01, 8.47], [-15.41, 5.17, 9.54], [-15.41, 1.62, 9.54], [-12.61, 3.39, 10.11], [-15.41, 0.0, 12.24], [-12.61, 5.0, 12.82], [-12.61, 1.78, 12.82], [-14.01, 3.39, 13.84], [0.0, 3.39, 13.84], [-15.41, 1.78, 14.87], [-15.41, 5.0, 14.87], [-12.61, 0.0, 15.45], [-15.41, 3.39, 17.57], [-12.61, 1.61, 18.15], [-12.61, 5.17, 18.15], [-14.01, 0.0, 19.18], [0.0, 0.0, 19.18], [-15.41, 5.17, 20.21], [-15.41, 1.61, 20.21], [-12.61, 3.39, 20.78], [-15.41, 0.0, 22.91], [-12.61, 5.0, 23.48], [-12.61, 1.78, 23.48], [-14.01, 3.39, 24.51], [0.0, 3.39, 24.51], [-15.41, 1.78, 25.54], [-15.41, 5.0, 25.54], [-12.61, 0.0, 26.12], [-15.37, 3.41, 28.25], [-12.6, 1.56, 28.83], [-12.6, 5.12, 28.9], [-14.03, 6.75, 29.87], [-0.01, 0.02, 29.77], [-15.52, 5.25, 30.95], [-15.45, 1.58, 30.88], [-12.7, 3.18, 31.47], [-8.92, 1.64, 56.92], [-10.11, 5.02, 56.92], [-3.4, 0.44, 56.45], [-7.22, 3.83, 56.45], [-4.79, 2.62, 56.43], [-5.83, 6.0, 56.42], [-8.19, 6.14, 56.23], [-10.84, 2.75, 56.23], [-5.13, 0.82, 55.8], [-5.49, 4.21, 55.8], [-8.01, 2.48, 55.92], [-11.02, 5.87, 55.92], [-3.7, 4.82, 55.28], [-6.92, 1.43, 55.29], [-8.98, 3.09, 54.75], [-10.04, 6.48, 54.76], [-5.86, 3.95, 54.0], [-4.76, 0.56, 54.0], [-11.34, 2.43, 53.62], [-7.68, 5.82, 53.61], [-6.86, 4.65, 52.87], [-3.76, 1.26, 52.88], [-9.49, 6.3, 52.96], [-9.53, 2.91, 52.95], [-6.72, 1.25, 52.87], [-3.89, 4.62, 52.86], [-10.14, 4.61, 52.8], [-8.89, 1.22, 52.79], [-11.31, 0.05, 52.26], [-7.72, 3.45, 52.25], [-5.86, 5.3, 51.78], [-4.75, 1.92, 51.78], [-8.97, 6.07, 50.98], [-10.08, 2.67, 50.98], [-3.52, 4.54, 50.51], [-7.1, 1.14, 50.52], [-4.67, 6.75, 49.87], [-5.94, 3.36, 49.88], [-8.12, 3.35, 49.85], [-10.9, 0.0, 49.87], [-5.31, 5.06, 49.86], [-5.32, 1.67, 49.85], [-8.0, 6.75, 49.86], [-11.03, 3.36, 49.85], [-3.53, 2.2, 49.19], [-7.1, 5.57, 49.2], [-8.95, 0.65, 48.73], [-10.06, 4.03, 48.73], [-5.87, 1.41, 47.94], [-4.77, 4.81, 47.95], [-11.3, 6.64, 47.48], [-7.72, 3.27, 47.47], [-6.83, 2.1, 46.81], [-3.8, 5.48, 46.82], [-6.7, 5.5, 46.82], [-3.92, 2.07, 46.8], [-9.52, 3.78, 46.82], [-9.52, 0.39, 46.81], [-10.15, 2.09, 46.81], [-8.88, 5.48, 46.8], [-11.31, 4.3, 46.16], [-7.73, 0.92, 46.15], [-5.86, 2.77, 45.69], [-4.75, 6.17, 45.69], [-8.97, 3.54, 44.9], [-10.08, 0.14, 44.89], [-3.52, 2.01, 44.42], [-7.1, 5.38, 44.43], [-4.67, 4.22, 43.78], [-5.94, 0.83, 43.79], [-8.12, 0.82, 43.77], [-10.9, 4.25, 43.78], [-5.31, 2.53, 43.77], [-5.32, 5.91, 43.77], [-8.0, 4.21, 43.77], [-11.03, 0.83, 43.76], [-3.53, 6.44, 43.1], [-7.1, 3.04, 43.11], [-8.95, 4.89, 42.64], [-10.06, 1.5, 42.64], [-5.87, 5.66, 41.86], [-4.77, 2.28, 41.86], [-11.3, 4.11, 41.4], [-7.72, 0.74, 41.38], [-6.83, 6.34, 40.72], [-3.8, 2.95, 40.73], [-6.7, 2.96, 40.73], [-3.92, 6.31, 40.72], [-9.52, 1.25, 40.73], [-9.52, 4.64, 40.72], [-10.15, 6.33, 40.72], [-8.88, 2.95, 40.72], [-11.31, 1.77, 40.08], [-7.73, 5.17, 40.06], [-5.86, 0.24, 39.61], [-4.75, 3.63, 39.61], [-8.95, 0.95, 38.75], [-10.05, 4.39, 38.78], [-3.47, 6.27, 38.28], [-7.13, 2.86, 38.32], [-4.69, 1.71, 37.74], [-5.96, 5.1, 37.79], [-8.12, 5.16, 37.74], [-10.94, 1.66, 37.75], [-5.29, 0.01, 37.64], [-5.33, 3.41, 37.7], [-7.97, 1.65, 37.67], [-11.06, 5.06, 37.71], [-3.51, 3.9, 36.95], [-7.1, 0.51, 36.93], [-8.97, 2.31, 36.52], [-10.1, 5.69, 36.51], [-5.88, 3.21, 35.86], [-4.75, 6.5, 35.83], [-11.19, 1.51, 35.26], [-7.91, 4.9, 35.29], [-6.86, 3.81, 34.72], [-3.78, 0.42, 34.7], [-6.64, 0.18, 34.42], [-3.98, 3.59, 34.51], [-9.71, 5.5, 34.69], [-9.39, 2.07, 34.73], [-10.07, 3.69, 34.14], [-8.98, 0.31, 34.16], [-11.45, 5.88, 34.11], [-7.62, 2.51, 34.06], [-5.96, 4.57, 33.63], [-4.73, 1.32, 33.8], [-0.51, 1.64, 56.92], [-1.71, 5.02, 56.92], [-11.8, 0.44, 56.45], [-15.63, 3.83, 56.45], [-13.19, 2.62, 56.43], [-14.24, 6.0, 56.42], [-16.59, 6.14, 56.23], [-2.43, 2.75, 56.23], [-13.54, 0.82, 55.8], [-13.9, 4.21, 55.8], [-16.41, 2.48, 55.92], [-2.61, 5.87, 55.92], [-12.11, 4.82, 55.28], [-15.33, 1.43, 55.29], [-0.57, 3.09, 54.75], [-1.64, 6.48, 54.76], [-14.27, 3.95, 54.0], [-13.17, 0.56, 54.0], [-2.93, 2.43, 53.62], [-16.09, 5.82, 53.61], [-15.26, 4.65, 52.87], [-12.17, 1.26, 52.88], [-1.09, 6.3, 52.96], [-1.13, 2.91, 52.95], [-15.13, 1.25, 52.87], [-12.3, 4.62, 52.86], [-1.73, 4.61, 52.8], [-0.48, 1.22, 52.79], [-2.9, 0.05, 52.26], [-16.13, 3.45, 52.25], [-14.27, 5.3, 51.78], [-13.16, 1.92, 51.78], [-0.56, 6.07, 50.98], [-1.67, 2.67, 50.98], [-11.92, 4.54, 50.51], [-15.5, 1.14, 50.52], [-13.08, 6.75, 49.87], [-14.35, 3.36, 49.88], [-16.53, 3.35, 49.85], [-2.49, 0.0, 49.87], [-13.72, 5.06, 49.86], [-13.72, 1.67, 49.85], [-16.41, 6.75, 49.86], [-2.62, 3.36, 49.85], [-11.94, 2.2, 49.19], [-15.51, 5.57, 49.2], [-0.55, 0.65, 48.73], [-1.65, 4.03, 48.73], [-14.28, 1.41, 47.94], [-13.17, 4.81, 47.95], [-2.89, 6.64, 47.48], [-16.13, 3.27, 47.47], [-15.23, 2.1, 46.81], [-12.2, 5.48, 46.82], [-15.11, 5.5, 46.82], [-12.33, 2.07, 46.8], [-1.11, 3.78, 46.82], [-1.11, 0.39, 46.81], [-1.74, 2.09, 46.81], [-0.47, 5.48, 46.8], [-2.9, 4.3, 46.16], [-16.14, 0.92, 46.15], [-14.27, 2.77, 45.69], [-13.16, 6.17, 45.69], [-0.56, 3.54, 44.9], [-1.67, 0.14, 44.89], [-11.92, 2.01, 44.42], [-15.5, 5.38, 44.43], [-13.08, 4.22, 43.78], [-14.35, 0.83, 43.79], [-16.53, 0.82, 43.77], [-2.49, 4.25, 43.78], [-13.72, 2.53, 43.77], [-13.72, 5.91, 43.77], [-16.41, 4.21, 43.77], [-2.62, 0.83, 43.76], [-11.94, 6.44, 43.1], [-15.51, 3.04, 43.11], [-0.55, 4.89, 42.64], [-1.65, 1.5, 42.64], [-14.28, 5.66, 41.86], [-13.17, 2.28, 41.86], [-2.89, 4.11, 41.4], [-16.13, 0.74, 41.38], [-15.23, 6.34, 40.72], [-12.2, 2.95, 40.73], [-15.11, 2.96, 40.73], [-12.33, 6.31, 40.72], [-1.11, 1.25, 40.73], [-1.11, 4.64, 40.72], [-1.74, 6.33, 40.72], [-0.47, 2.95, 40.72], [-2.9, 1.77, 40.08], [-16.14, 5.17, 40.06], [-14.27, 0.24, 39.61], [-13.16, 3.63, 39.61], [-0.61, 1.0, 38.79], [-1.66, 4.35, 38.76], [-11.92, 6.27, 38.28], [-15.52, 2.84, 38.37], [-13.1, 1.69, 37.7], [-14.32, 5.08, 37.77], [-16.48, 5.06, 37.73], [-2.52, 1.78, 37.77], [-13.78, 0.01, 37.55], [-13.75, 3.37, 37.73], [-16.39, 1.65, 37.74], [-2.63, 5.04, 37.67], [-11.91, 3.86, 37.04], [-15.59, 0.45, 37.04], [-0.5, 2.4, 36.58], [-1.58, 5.63, 36.51], [-14.32, 3.25, 35.87], [-13.28, 6.6, 35.71], [-2.67, 1.45, 35.36], [-16.22, 4.92, 34.93], [-15.15, 3.73, 34.55], [-12.28, 0.45, 34.6], [-15.12, 0.13, 33.38], [-12.31, 3.7, 34.82], [-1.23, 5.48, 34.71], [-0.89, 2.06, 34.8], [-1.63, 3.62, 34.05], [-0.63, 0.33, 34.05], [-2.99, 5.86, 34.11], [-16.0, 2.42, 34.05], [-14.07, 4.32, 33.52], [-13.07, 1.26, 33.48]], "relaxed_positions_A": [[-9.81, 3.39, 7.08], [-7.01, 1.62, 7.42], [-7.01, 5.17, 7.42], [-8.4, 0.01, 8.47], [-11.21, 0.01, 8.47], [-9.81, 5.17, 9.54], [-9.81, 1.62, 9.54], [-7.0, 3.39, 10.11], [-9.81, 0.0, 12.24], [-7.01, 5.0, 12.82], [-7.01, 1.78, 12.82], [-8.41, 3.39, 13.84], [-11.21, 3.39, 13.84], [-9.81, 1.78, 14.87], [-9.81, 5.0, 14.87], [-7.01, 0.0, 15.45], [-9.81, 3.39, 17.57], [-7.01, 1.61, 18.15], [-7.01, 5.17, 18.15], [-8.41, 0.0, 19.18], [-11.21, 0.0, 19.18], [-9.81, 5.17, 20.21], [-9.81, 1.61, 20.21], [-7.01, 3.39, 20.78], [-9.81, 0.0, 22.91], [-7.01, 5.0, 23.48], [-7.01, 1.78, 23.48], [-8.41, 3.39, 24.51], [-11.21, 3.39, 24.51], [-9.81, 1.78, 25.54], [-9.81, 5.0, 25.54], [-7.01, 0.0, 26.12], [-9.78, 3.41, 28.35], [-7.02, 1.62, 28.81], [-7.04, 5.2, 28.86], [-8.38, 0.04, 30.0], [-11.17, 6.74, 30.04], [-9.7, 5.23, 31.13], [-9.81, 1.62, 31.06], [-6.89, 3.38, 31.36], [-4.21, 3.39, 7.08], [-1.4, 1.62, 7.42], [-1.4, 5.17, 7.42], [-2.8, 0.01, 8.47], [-5.61, 0.01, 8.47], [-4.2, 5.17, 9.54], [-4.2, 1.62, 9.54], [-1.4, 3.39, 10.11], [-4.2, 0.0, 12.24], [-1.4, 5.0, 12.82], [-1.4, 1.78, 12.82], [-2.8, 3.39, 13.84], [-5.6, 3.39, 13.84], [-4.2, 1.78, 14.87], [-4.2, 5.0, 14.87], [-1.4, 0.0, 15.45], [-4.2, 3.39, 17.57], [-1.4, 1.61, 18.15], [-1.4, 5.17, 18.15], [-2.8, 0.0, 19.18], [-5.6, 0.0, 19.18], [-4.2, 5.17, 20.21], [-4.2, 1.61, 20.21], [-1.4, 3.39, 20.78], [-4.2, 0.0, 22.91], [-1.4, 5.0, 23.48], [-1.4, 1.78, 23.48], [-2.8, 3.39, 24.51], [-5.6, 3.39, 24.51], [-4.2, 1.78, 25.54], [-4.2, 5.0, 25.54], [-1.4, 0.0, 26.12], [-4.27, 3.42, 28.2], [-1.36, 1.66, 28.69], [-1.34, 5.16, 28.72], [-2.76, 0.02, 29.71], [-5.57, 0.03, 29.84], [-4.12, 5.22, 30.81], [-4.1, 1.62, 30.75], [-1.43, 3.39, 31.18], [-15.42, 3.39, 7.08], [-12.61, 1.62, 7.42], [-12.61, 5.17, 7.42], [-14.01, 0.01, 8.47], [-0.0, 0.01, 8.47], [-15.41, 5.17, 9.54], [-15.41, 1.62, 9.54], [-12.61, 3.39, 10.11], [-15.41, 0.0, 12.24], [-12.61, 5.0, 12.82], [-12.61, 1.78, 12.82], [-14.01, 3.39, 13.84], [0.0, 3.39, 13.84], [-15.41, 1.78, 14.87], [-15.41, 5.0, 14.87], [-12.61, 0.0, 15.45], [-15.41, 3.39, 17.57], [-12.61, 1.61, 18.15], [-12.61, 5.17, 18.15], [-14.01, 0.0, 19.18], [0.0, 0.0, 19.18], [-15.41, 5.17, 20.21], [-15.41, 1.61, 20.21], [-12.61, 3.39, 20.78], [-15.41, 0.0, 22.91], [-12.61, 5.0, 23.48], [-12.61, 1.78, 23.48], [-14.01, 3.39, 24.51], [0.0, 3.39, 24.51], [-15.41, 1.78, 25.54], [-15.41, 5.0, 25.54], [-12.61, 0.0, 26.12], [-15.36, 3.41, 28.22], [-12.56, 1.53, 28.87], [-12.56, 5.13, 28.94], [-14.0, 6.74, 29.89], [0.01, 0.03, 29.76], [-15.53, 5.24, 30.94], [-15.43, 1.6, 30.85], [-12.68, 3.21, 31.44], [-8.93, 1.65, 56.91], [-10.12, 5.03, 56.91], [-3.41, 0.44, 56.45], [-7.23, 3.83, 56.45], [-4.8, 2.62, 56.42], [-5.84, 6.01, 56.42], [-8.2, 6.14, 56.23], [-10.85, 2.75, 56.22], [-5.14, 0.82, 55.8], [-5.5, 4.21, 55.8], [-8.02, 2.49, 55.92], [-11.03, 5.88, 55.92], [-3.71, 4.82, 55.28], [-6.93, 1.43, 55.29], [-8.99, 3.1, 54.75], [-10.05, 6.49, 54.75], [-5.87, 3.95, 53.99], [-4.77, 0.57, 53.99], [-11.35, 2.43, 53.61], [-7.69, 5.82, 53.61], [-6.87, 4.65, 52.86], [-3.77, 1.26, 52.87], [-9.5, 6.31, 52.95], [-9.54, 2.92, 52.95], [-6.73, 1.25, 52.86], [-3.91, 4.63, 52.85], [-10.15, 4.61, 52.79], [-8.9, 1.22, 52.79], [-11.32, 0.06, 52.25], [-7.73, 3.45, 52.24], [-5.87, 5.31, 51.77], [-4.76, 1.93, 51.78], [-8.98, 6.07, 50.98], [-10.09, 2.68, 50.97], [-3.53, 4.54, 50.5], [-7.11, 1.14, 50.52], [-4.68, 6.76, 49.87], [-5.95, 3.37, 49.87], [-8.13, 3.35, 49.85], [-10.91, 0.01, 49.86], [-5.32, 5.06, 49.85], [-5.33, 1.67, 49.85], [-8.01, 6.75, 49.86], [-11.04, 3.37, 49.85], [-3.54, 2.2, 49.18], [-7.11, 5.57, 49.2], [-8.96, 0.65, 48.72], [-10.07, 4.03, 48.72], [-5.89, 1.42, 47.94], [-4.78, 4.81, 47.94], [-11.31, 6.65, 47.48], [-7.73, 3.27, 47.47], [-6.84, 2.1, 46.81], [-3.81, 5.48, 46.82], [-6.71, 5.5, 46.81], [-3.93, 2.07, 46.8], [-9.53, 3.79, 46.81], [-9.53, 0.4, 46.81], [-10.16, 2.09, 46.8], [-8.89, 5.48, 46.8], [-11.32, 4.3, 46.16], [-7.74, 0.93, 46.15], [-5.87, 2.77, 45.69], [-4.76, 6.17, 45.69], [-8.98, 3.54, 44.89], [-10.09, 0.14, 44.89], [-3.53, 2.01, 44.42], [-7.11, 5.39, 44.43], [-4.68, 4.22, 43.78], [-5.95, 0.83, 43.79], [-8.13, 0.82, 43.76], [-10.91, 4.25, 43.78], [-5.32, 2.53, 43.77], [-5.33, 5.92, 43.76], [-8.01, 4.22, 43.77], [-11.04, 0.83, 43.76], [-3.54, 6.44, 43.1], [-7.11, 3.04, 43.11], [-8.96, 4.9, 42.64], [-10.07, 1.5, 42.64], [-5.89, 5.66, 41.85], [-4.78, 2.28, 41.85], [-11.31, 4.12, 41.39], [-7.73, 0.74, 41.38], [-6.84, 6.34, 40.72], [-3.81, 2.95, 40.73], [-6.71, 2.97, 40.72], [-3.93, 6.31, 40.71], [-9.53, 1.25, 40.72], [-9.53, 4.64, 40.72], [-10.16, 6.34, 40.72], [-8.89, 2.95, 40.71], [-11.32, 1.77, 40.07], [-7.74, 5.17, 40.06], [-5.87, 0.24, 39.6], [-4.76, 3.64, 39.6], [-8.97, 0.97, 38.77], [-10.06, 4.4, 38.79], [-3.48, 6.27, 38.29], [-7.14, 2.86, 38.32], [-4.7, 1.71, 37.76], [-5.97, 5.1, 37.81], [-8.13, 5.13, 37.7], [-10.94, 1.64, 37.71], [-5.31, 0.01, 37.63], [-5.33, 3.41, 37.67], [-7.99, 1.65, 37.67], [-11.06, 5.06, 37.7], [-3.52, 3.89, 36.95], [-7.12, 0.5, 36.94], [-8.99, 2.31, 36.52], [-10.11, 5.68, 36.51], [-5.89, 3.22, 35.86], [-4.77, 6.51, 35.83], [-11.21, 1.5, 35.28], [-7.92, 4.9, 35.29], [-6.87, 3.8, 34.71], [-3.8, 0.42, 34.7], [-6.66, 0.16, 34.38], [-3.99, 3.57, 34.44], [-9.73, 5.47, 34.65], [-9.4, 2.05, 34.7], [-10.1, 3.67, 34.15], [-8.98, 0.3, 34.18], [-11.48, 5.88, 34.12], [-7.64, 2.5, 34.07], [-5.97, 4.56, 33.63], [-4.77, 1.32, 33.82], [-0.52, 1.65, 56.91], [-1.72, 5.03, 56.91], [-11.81, 0.44, 56.45], [-15.64, 3.83, 56.45], [-13.21, 2.62, 56.42], [-14.25, 6.01, 56.42], [-16.6, 6.14, 56.23], [-2.45, 2.75, 56.22], [-13.55, 0.82, 55.8], [-13.91, 4.21, 55.8], [-16.42, 2.49, 55.92], [-2.63, 5.88, 55.92], [-12.12, 4.82, 55.28], [-15.34, 1.43, 55.29], [-0.58, 3.1, 54.75], [-1.65, 6.49, 54.75], [-14.28, 3.95, 53.99], [-13.18, 0.57, 53.99], [-2.94, 2.43, 53.61], [-16.1, 5.82, 53.61], [-15.27, 4.65, 52.86], [-12.18, 1.26, 52.87], [-1.1, 6.31, 52.95], [-1.14, 2.92, 52.95], [-15.14, 1.25, 52.86], [-12.31, 4.63, 52.85], [-1.74, 4.61, 52.79], [-0.49, 1.22, 52.79], [-2.91, 0.06, 52.25], [-16.14, 3.45, 52.24], [-14.28, 5.31, 51.77], [-13.17, 1.93, 51.78], [-0.57, 6.07, 50.98], [-1.68, 2.68, 50.97], [-11.93, 4.54, 50.5], [-15.51, 1.14, 50.52], [-13.09, 6.76, 49.87], [-14.36, 3.37, 49.87], [-16.54, 3.35, 49.85], [-2.51, 0.01, 49.86], [-13.73, 5.06, 49.85], [-13.73, 1.67, 49.85], [-16.42, 6.75, 49.86], [-2.63, 3.37, 49.85], [-11.95, 2.2, 49.18], [-15.52, 5.57, 49.2], [-0.56, 0.65, 48.72], [-1.66, 4.03, 48.72], [-14.29, 1.42, 47.94], [-13.18, 4.81, 47.94], [-2.9, 6.65, 47.48], [-16.14, 3.27, 47.47], [-15.25, 2.1, 46.81], [-12.22, 5.48, 46.82], [-15.12, 5.5, 46.81], [-12.34, 2.07, 46.8], [-1.12, 3.79, 46.81], [-1.12, 0.4, 46.81], [-1.75, 2.09, 46.8], [-0.48, 5.48, 46.8], [-2.91, 4.3, 46.16], [-16.15, 0.93, 46.15], [-14.28, 2.77, 45.69], [-13.17, 6.17, 45.69], [-0.57, 3.54, 44.89], [-1.68, 0.14, 44.89], [-11.93, 2.01, 44.42], [-15.51, 5.39, 44.43], [-13.09, 4.22, 43.78], [-14.36, 0.83, 43.79], [-16.54, 0.82, 43.76], [-2.51, 4.25, 43.78], [-13.73, 2.53, 43.77], [-13.73, 5.92, 43.76], [-16.42, 4.22, 43.77], [-2.63, 0.83, 43.76], [-11.95, 6.44, 43.1], [-15.52, 3.04, 43.11], [-0.56, 4.9, 42.64], [-1.66, 1.5, 42.64], [-14.29, 5.66, 41.85], [-13.18, 2.28, 41.85], [-2.9, 4.12, 41.39], [-16.14, 0.74, 41.38], [-15.25, 6.34, 40.72], [-12.22, 2.95, 40.73], [-15.12, 2.97, 40.72], [-12.34, 6.31, 40.71], [-1.12, 1.25, 40.72], [-1.12, 4.64, 40.72], [-1.75, 6.34, 40.72], [-0.48, 2.95, 40.71], [-2.91, 1.77, 40.07], [-16.15, 5.17, 40.06], [-14.28, 0.24, 39.6], [-13.17, 3.64, 39.6], [-0.63, 1.02, 38.8], [-1.67, 4.36, 38.77], [-11.93, 6.26, 38.3], [-15.53, 2.84, 38.38], [-13.11, 1.68, 37.74], [-14.34, 5.08, 37.8], [-16.49, 5.02, 37.67], [-2.53, 1.77, 37.74], [-13.79, 0.0, 37.55], [-13.75, 3.37, 37.7], [-16.4, 1.65, 37.73], [-2.64, 5.05, 37.66], [-11.92, 3.85, 37.03], [-15.61, 0.44, 37.06], [-0.52, 2.39, 36.57], [-1.6, 5.65, 36.51], [-14.34, 3.24, 35.88], [-13.27, 6.59, 35.76], [-2.69, 1.46, 35.35], [-16.25, 4.9, 34.99], [-15.16, 3.75, 34.56], [-12.3, 0.44, 34.61], [-15.14, 0.15, 33.26], [-12.32, 3.65, 34.79], [-1.25, 5.47, 34.69], [-0.89, 2.05, 34.77], [-1.64, 3.63, 34.06], [-0.63, 0.32, 34.05], [-3.01, 5.86, 34.13], [-16.01, 2.44, 34.05], [-14.08, 4.34, 33.54], [-13.11, 1.27, 33.52]], "largest_force_eV_per_A": 0.017}, "notes_on_the_results": {"warnings": ["In the slab of CaTiSiO₅, the elements' potentials have shifted from the bulk's by amounts that differ by 0.45 eV, and their mean places its edges.", "The joined cell has rearranged, moving an atom of Ca in CaTiSiO₅ by 1.4 Å, and another search could end elsewhere."]}, "run_times": ["structure search with the learned potential PET-MAD and D3 (376 atoms): 1,391 s on 16 vCPUs (AMD EPYC).", "r²SCAN+rVV10 potentials and edges of a bulk crystal in our DFT code, 2 runs (8 to 32 atoms): 9 to 12 s each on 16 vCPUs (AMD EPYC, Intel Xeon).", "HSE06 band edges of a bulk crystal in our DFT code (8 atoms): 12 s on 16 vCPUs (AMD EPYC).", "HSE06 band edges of a bulk crystal in our DFT code (32 atoms): 13 s on 60 vCPUs (AMD EPYC).", "r²SCAN+rVV10 relaxation of a slab in our DFT code, 2 runs (376 atoms): 1,504 to 2,171 s each on 60 vCPUs (AMD EPYC, Intel Xeon).", "r²SCAN+rVV10 single point of a slab in our DFT code, 2 runs (376 atoms): 666 to 726 s each on 60 vCPUs (Intel Xeon).", "r²SCAN+rVV10 relaxation of a slab in our DFT code, 3 runs (120 to 256 atoms): 459 to 870 s each on 16 vCPUs (Intel Xeon).", "r²SCAN+rVV10 single point of a slab in our DFT code, 3 runs (120 to 256 atoms): 329 to 460 s each on 16 vCPUs (Intel Xeon)."]}